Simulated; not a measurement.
{"reaction": "PtF3I3 + HI → PtF2I4 + HF", "what": "Protolysis in the gas: the I of HI takes the place of F on Pt, and that leaves with its H.", "about": "One reaction of two uncharged molecules in the gas. The first is a precursor for atomic layer or chemical vapour deposition, a fragment of one or the product of its earlier exchanges, and the other a co-reactant, etchant, by-product or radical that it may meet. Such reactions run where doses overlap, and are only analogues of those on a surface. The reaction was listed by rule, so the same pair may react faster in another way, and its molecules may never have been made. Each is taken as a monomer, though some, such as BH3 and many of Al's, dimerise. Formulas show which atoms are joined, and no multiple bonds.", "method": {"program": "PySCF 2.15.1, in Gaussian basis sets with density fitting. Elements beyond Kr have scalar-relativistic core potentials, and lighter ones no relativity.", "search": "The learned potential OrbMol-v2 searched each molecule's shapes, conformers and spins. It sought the path from random guesses with the bonds half made, and by drawing the free molecules together, and followed each saddle down on both sides. Isomers of one complex are taken to interconvert freely.", "structures": "The lowest few forms of each molecule and the lowest path's saddles were relaxed in ωB97X-D3(BJ), in def2-TZVP with def2-SVP on C and H. So were that path's intermediates, and the reactants' complex and the deepest one where the potential binds them by over 34 kJ/mol, in one whole spin. That functional also gave the harmonic vibrations (by finite differences), the dipoles, the Mayer bond orders and the Hirshfeld charges, whose free atoms are spherical, spin-restricted Hartree–Fock ones."}, "no_result": "No minimum was found in which PtF2I4 stays as it's written. In ωB97X-D3(BJ) the lowest of its 12 starts relaxed to a form in which a new I–I bond has formed. So no path was sought.", "run_times": ["search over shapes, conformers and spins, with the learned potential OrbMol-v2, 4 runs (2 to 7 atoms): 7 to 28 s each on 4 vCPUs (AMD EPYC, Intel Xeon).", "ωB97X-D3(BJ) relaxations and vibrations, and single points in four functionals, in PySCF, 2 runs (7 atoms): 15,636 to 27,629 s each on 16 vCPUs (AMD EPYC).", "ωB97X-D3(BJ) relaxations and vibrations, and single points in four functionals, in PySCF, 2 runs (2 atoms): 10 to 11 s each on 4 vCPUs (AMD EPYC)."]}